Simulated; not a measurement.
{"step": "SiF* → F* + Si*", "face": "Mo(110)", "method": "r²SCAN+rVV10 single points in two plane-wave PAW programs, our DFT code and VASP 6.6.1 (at 600 eV, mostly on its GW or hard potentials, with real-space projectors and from a rough start in RPBE), on a saddle and the minima on its two sides, as rev-vdW-DF2 made them from a learned potential's path. They share the slab of 64 atoms, the k-mesh and the smearing. Both values are without spin, so that they can be compared. rev-vdW-DF2 found no moment at the saddle, though r²SCAN may have a lower, magnetic state. The minima needn't be the lowest states of the reactants and products, and a star marks what is adsorbed. This tests the programs, and says nothing of the functional's own error.", "bonded": {"before": "Si to 4 Mo", "top": "F to 1 Mo; Si to 4 Mo", "after": "F to 3 Mo; Si to 4 Mo"}, "top_above_the_minimum_before_it_eV": {"our DFT code": 1.199, "VASP": 1.188, "difference": "0.011 eV, 0.9% of their mean size"}, "top_above_the_minimum_after_it_eV": {"our DFT code": 1.026, "VASP": 1.029, "difference": "0.003 eV, 0.3% of their mean size"}, "run_times": ["r²SCAN+rVV10 single point on a slab in our DFT code, with a search for lower electronic states, 3 runs (66 atoms): 101 to 126 s each on 16 vCPUs (AMD EPYC)."]}